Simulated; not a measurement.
{"material": "Im-3m Nb(110) on Cc Cu₂SiSe₃(010)", "family": "metals on semiconductors and insulators", "design": {"substrate": "Cu2SiSe3", "film": "Nb", "fit": 1}, "method": "One abrupt interface between two stoichiometric slabs in vacuum, at 0 K, with the film strained to the substrate. Indices are on the axes of each space group's standard setting. Each crystal was relaxed beforehand in r²SCAN+rVV10 in VASP. The learned potential PET-MAD ranked its faces and endings, and with D3 chose the arrangement, and but for magnetic metals and some other magnets set the film's thinning and inner displacements and each slab's far face, which DFT holds as they are. r²SCAN+rVV10 in our DFT code (PAW, 480 eV, dipole correction) relaxed up to 6 Å on each side of the interface, and the same atoms of each slab alone, for up to three pairs of endings. The values are those of the pair with the highest work of separation less the cost of its two cuts, which is the potential's less what the bare slabs gain in DFT. Band edges are those of the unstrained bulk crystals in HSE06, plus any spin–orbit shift from r²SCAN in VASP, lined up by the atoms' potentials in each slab's middle, and followed to the interface along any field there.", "check_against_measurements": {"summary": "The barriers were compared with published measurements on 249 pairs, whatever face was measured and with a pair's two barriers related by its measured gap, and were 0.45 eV off for electrons and 0.53 for holes (root mean square), with the largest misses on wide gaps. Their differences between two substrates under one metal beat predicting none, though for electrons only narrowly without the gaps of over 5 eV, but those between two metals on one substrate didn't: they were 0.44 eV off against 0.38, though 70% of those measured at 0.2 eV or more had the right sign. The works were compared with those of 62 pairs, mostly from liquid drops on ceramics or glass and then raised by 28% (the median by which the solid metals' calculated surface energies exceed their liquids' measured surface tensions), and were 0.76 J/m² too high on average, most of all on nitrides, SiC and diamond, and their differences were worse than predicting none (1.04 against 0.54 J/m²). The dipole is unchecked. Where two metals' barriers were calculated to differ by 0.65 eV or more, the measured difference was typically a third of that, so a ranking of metals is the calculation's, and may not hold in real contacts. The 25 electron barriers that were calculated at 0.6 eV or less, with 1.5 eV or more for holes, were 0.5 eV too low on average. About a fifth of the library was added after this comparison: most of its magnets, ordered alloys and semimetals, every crystal of over 24 atoms, and those with Pr, Nd or a noble gas. Eleven electron barriers with those metals, seven of them Cr's, were then 0.77 eV off, or 0.43 without Cr on BN, which was 2.2 eV too low. Three more were stopped unfinished.", "properties": {"electron barrier": {"bar": "missed, with an error in a change of substrate of 0.63 eV, against a bar of 0.40 and 1.31 for predicting no change", "least_change_taken_as_resolved": "0.65 eV"}, "hole barrier": {"bar": "missed, with an error in a change of substrate of 0.80 eV, against a bar of 0.40 and 1.71 for predicting no change", "least_change_taken_as_resolved": "0.8 eV"}}, "failed": {"a barrier's change between two metals on one substrate": "an error of 0.44 eV, against a bar of 0.40 and 0.38 for predicting no change", "work of separation": "an error in a change of 1.04 J/m², against a bar of 0.45 and 0.54 for predicting no change"}}, "known_limit": "Against measurements of liquid metals on crystals with a gap, this method's works of separation did worse than predicting no change. They are those of ideal, clean faces, and can be many times the measured ones, above all on diamond, SiC and nitrides. Our DFT code often warns that a k-mesh, which is shifted off Γ, lacks the crystal's symmetry. For 107 bulk crystals with that warning, the HSE06 gaps were within 0.1 eV of VASP's. Its effect on the slabs is untested.", "warnings": ["Nothing tests how far the two crystals would react in time, or whether this interface could be grown. Other faces, endings or oxygen contents can give very different values."], "caution": "Some of these results are doubtful; see the notes after them.", "substrate": {"formula": "Cu2SiSe3", "space_group": "Cc", "lattice_lengths_A": [6.653, 11.686, 6.659], "face": "(010)", "cells_in_the_ending": 1, "outer_planes_before_relaxing": "CuSiSe₂, Cu₂Se₂ at 2.0 Å", "on_the_relaxed_bare_face": "each element's outermost atom lies at a depth of 0.0 Å for Se, 0.9 Å for Si and 1.0 Å for Cu", "hse06_gap_eV": 1.41, "r2scan_rvv10_gap_without_spin_orbit_coupling_eV": 0.71, "spin_orbit_coupling_included": true, "bare_ionisation_energy_eV": 5.52, "bare_electron_affinity_eV": 4.1}, "film": {"formula": "Nb", "space_group": "Im-3m", "lattice_lengths_A": [3.294, 3.294, 3.294], "face": "(110)", "cells_in_the_ending": 1, "outer_planes_before_relaxing": "Nb, Nb at 2.3 Å", "note": "The lattice lengths are the unstrained crystal's, and the bare levels the strained film's.", "bare_work_function_eV": 4.63}, "fit": "16 cells of Nb(110) on 3 of Cu₂SiSe₃(010), with [001] along [001], in 126.1 Å² and 224 atoms; the film is strained by +2.3% and +0.4% in the plane and −2.1% along its normal", "values": {"electron_barrier_eV": 0.58, "hole_barrier_eV": 0.83, "work_of_separation_J_per_m2": 2.98, "shortest_distance_across_A": 2.48, "interface_dipole_eV": -0.06}, "standard_errors": {}, "definitions": {"electron_barrier_eV": "The substrate's conduction edge less the Fermi level.", "hole_barrier_eV": "The Fermi level less the substrate's valence edge.", "work_of_separation_J_per_m2": "The energy to part the interface into two relaxed slabs, with the film still strained.", "shortest_distance_across_A": "The shortest distance between an atom of the substrate and one of the film.", "interface_dipole_eV": "How far joining raises the film's levels against the substrate's, from where a common vacuum level puts them."}, "search": ["the learned potential PET-MAD, with D3's dispersion, relaxed 32 placings, and has a work of separation of 2.97 J/m² for this one", "Cu₂SiSe₃ ends, before relaxing and in one cell of its face, in CuSiSe₂, Cu₂Se₂ at 2.0 Å"], "other_endings": [], "bonding": "shortest distance across 2.48 Å (Nb–Si, the film's atom first); contacts within 1.17 times their covalent radii and 0.7 Å of both atoms' shortest: Nb–Si 9.5 per nm² at 2.48–3.16 Å, Nb–Se 15.9 per nm² at 2.54–3.04 Å, Nb–Cu 7.9 per nm² at 2.60–3.20 Å", "structure": {"cell_A": [[2.108, 6.317, 0.0], [-17.851, 6.317, 0.0], [0.0, 0.0, 46.08]], "symbols": "Se Se Si Cu Se Cu Cu Se Cu Si Se Se Se Se Si Cu Se Cu Cu Se Cu Si Se Se Se Se Si Cu Se Cu Cu Se Cu Si Se Se Se Se Si Cu Se Cu Cu Se Cu Si Se Se Se Se Si Cu Se Cu Cu Se Cu Si Se Se Se Se Si Cu Se Cu Cu Se Cu Si Se Se Se Se Si Cu Se Cu Cu Se Cu Si Se Se Se Se Si Cu Se Cu Cu Se Cu Si Se Se Se Se Si Cu Se Cu Cu Se Cu Si Se Se Se Se Si Cu Se Cu Cu Se Cu Si Se Se Se Se Si Cu Se Cu Cu Se Cu Si Se Se Se Se Si Cu Se Cu Cu Se Cu Si Se Se Nb Nb Nb Nb Nb Nb Nb Nb Nb Nb Nb Nb Nb Nb Nb Nb Nb Nb Nb Nb Nb Nb Nb Nb Nb Nb Nb Nb Nb Nb Nb Nb Nb Nb Nb Nb Nb Nb Nb Nb Nb Nb Nb Nb Nb Nb Nb Nb Nb Nb Nb Nb Nb Nb Nb Nb Nb Nb Nb Nb Nb Nb Nb Nb Nb Nb Nb Nb Nb Nb Nb Nb Nb Nb Nb Nb Nb Nb Nb Nb", "substrate_atoms": 144, "positions_from_the_learned_potential_A": [[-8.83, 5.41, 6.61], [-6.58, 2.44, 6.77], [-8.46, 3.4, 7.46], [-10.63, 6.58, 7.61], [-7.8, 8.61, 8.76], [-7.94, 6.15, 8.71], [-10.09, 9.39, 8.85], [-5.58, 5.5, 8.98], [-6.84, 9.48, 10.77], [-11.1, 6.16, 10.8], [-8.92, 5.55, 10.82], [-4.54, 8.56, 10.88], [-5.6, 5.4, 12.72], [-7.85, 8.7, 12.79], [-10.02, 9.32, 12.79], [-7.87, 6.31, 12.82], [-6.61, 2.36, 14.63], [-11.14, 6.3, 14.66], [-8.87, 3.14, 14.78], [-8.89, 5.52, 14.81], [-10.14, 9.47, 16.63], [-7.75, 6.16, 16.65], [-5.58, 5.54, 16.65], [-7.87, 8.56, 16.72], [-8.92, 5.4, 18.56], [-6.63, 2.39, 18.63], [-6.69, 9.32, 18.63], [-11.2, 6.31, 18.66], [-7.83, 8.67, 20.47], [-7.82, 6.3, 20.51], [-10.09, 9.46, 20.62], [-5.56, 5.52, 20.66], [-6.82, 9.47, 22.47], [-11.07, 6.16, 22.49], [-8.9, 5.54, 22.5], [-4.54, 8.56, 22.57], [-5.61, 5.39, 24.38], [-7.88, 8.64, 24.41], [-10.01, 9.35, 24.46], [-7.85, 6.27, 24.48], [-6.67, 2.38, 26.26], [-11.01, 6.27, 26.29], [-6.91, 9.31, 26.46], [-8.86, 5.35, 26.39], [-11.78, 9.93, 28.35], [-8.14, 5.06, 28.55], [-5.71, 5.74, 28.37], [-7.83, 8.52, 28.52], [-2.18, 5.41, 6.61], [0.07, 2.44, 6.77], [-1.81, 3.4, 7.46], [-3.98, 6.58, 7.61], [-3.25, 2.3, 8.76], [-1.29, 6.15, 8.71], [-5.55, 3.07, 8.85], [1.07, 5.5, 8.98], [-2.29, 3.16, 10.77], [-4.44, 6.16, 10.8], [-2.27, 5.55, 10.82], [0.01, 2.24, 10.88], [1.05, 5.4, 12.72], [-3.3, 2.39, 12.79], [-5.47, 3.01, 12.79], [-1.22, 6.31, 12.82], [0.04, 2.36, 14.63], [-4.49, 6.3, 14.66], [-2.22, 3.14, 14.78], [-2.23, 5.52, 14.81], [-5.6, 3.16, 16.63], [-1.09, 6.16, 16.65], [1.08, 5.54, 16.65], [-3.33, 2.25, 16.72], [-2.27, 5.4, 18.56], [0.02, 2.39, 18.63], [-2.15, 3.01, 18.63], [-4.54, 6.31, 18.66], [-3.29, 2.36, 20.47], [-1.16, 6.3, 20.51], [-5.54, 3.14, 20.62], [1.09, 5.52, 20.66], [-2.27, 3.16, 22.47], [-4.42, 6.16, 22.49], [-2.25, 5.54, 22.5], [0.0, 2.25, 22.57], [1.05, 5.39, 24.44], [-3.28, 2.42, 24.48], [-5.46, 3.0, 24.46], [-1.17, 6.37, 24.44], [0.0, 2.34, 26.35], [-4.46, 6.3, 26.27], [-2.19, 3.32, 26.37], [-2.2, 5.66, 26.45], [-5.53, 2.22, 28.3], [-2.38, 6.35, 28.65], [1.04, 5.23, 28.43], [-3.09, 3.08, 28.58], [-13.38, 11.73, 6.61], [-11.13, 8.76, 6.77], [-13.01, 9.71, 7.46], [-17.29, 6.58, 7.61], [-14.45, 8.61, 8.76], [-14.59, 6.15, 8.71], [-16.75, 9.39, 8.85], [-12.23, 5.5, 8.98], [-13.49, 9.48, 10.77], [-15.64, 12.47, 10.8], [-15.57, 5.55, 10.82], [-11.19, 8.56, 10.88], [-12.25, 5.4, 12.72], [-14.5, 8.7, 12.79], [-16.67, 9.32, 12.79], [-14.52, 6.31, 12.82], [-11.16, 8.67, 14.63], [-17.8, 6.3, 14.66], [-13.42, 9.46, 14.78], [-15.54, 5.52, 14.81], [-16.8, 9.47, 16.63], [-14.4, 6.16, 16.65], [-12.23, 5.54, 16.65], [-14.52, 8.56, 16.72], [-13.47, 11.72, 18.56], [-11.18, 8.7, 18.63], [-13.35, 9.32, 18.63], [-15.74, 12.63, 18.66], [-14.49, 8.67, 20.47], [-14.47, 6.3, 20.51], [-16.74, 9.46, 20.62], [-12.21, 5.52, 20.66], [-13.47, 9.47, 22.47], [-15.62, 12.48, 22.49], [-15.56, 5.54, 22.5], [-11.2, 8.56, 22.57], [-12.24, 5.42, 24.43], [-14.52, 8.67, 24.43], [-16.68, 9.3, 24.5], [-14.48, 6.31, 24.47], [-11.03, 8.68, 26.36], [-15.7, 12.54, 26.51], [-13.31, 9.42, 26.3], [-13.45, 11.78, 26.39], [-16.65, 7.82, 28.3], [-15.28, 5.69, 28.66], [-11.82, 6.14, 28.54], [-14.3, 8.86, 28.51], [-0.34, 5.7, 39.47], [-1.92, 0.97, 37.29], [-0.34, 5.71, 34.98], [-1.9, 0.94, 32.71], [-0.44, 5.66, 30.47], [-4.81, 7.28, 39.47], [-6.39, 2.54, 37.29], [-4.8, 7.28, 34.98], [-6.39, 2.54, 32.7], [-4.73, 7.26, 30.32], [-4.16, 1.75, 39.47], [-3.63, 3.33, 37.29], [-4.15, 1.76, 34.98], [-3.63, 3.31, 32.72], [-4.12, 1.69, 30.49], [-1.4, 2.54, 39.47], [-0.87, 4.12, 37.29], [-1.4, 2.55, 34.98], [-0.87, 4.07, 32.71], [-1.29, 2.45, 30.46], [-9.27, 8.86, 39.47], [-10.85, 4.12, 37.29], [-9.27, 8.86, 34.98], [-10.84, 4.16, 32.67], [-9.45, 8.99, 30.44], [-8.62, 3.33, 39.47], [-8.09, 4.91, 37.29], [-8.62, 3.34, 34.98], [-8.06, 4.94, 32.69], [-8.56, 3.38, 30.38], [-5.86, 4.12, 39.47], [-5.33, 5.7, 37.29], [-5.86, 4.13, 34.98], [-5.36, 5.7, 32.63], [-5.87, 4.06, 30.34], [-3.1, 4.91, 39.47], [-2.57, 6.49, 37.29], [-3.1, 4.92, 34.98], [-2.6, 6.46, 32.75], [-3.15, 4.82, 30.49], [-13.73, 10.44, 39.47], [-15.31, 5.7, 37.29], [-13.73, 10.44, 34.98], [-15.33, 5.71, 32.76], [-13.77, 10.42, 30.49], [-13.08, 4.91, 39.47], [-12.55, 6.49, 37.29], [-13.08, 4.92, 34.98], [-12.53, 6.52, 32.68], [-13.13, 4.99, 30.42], [-10.32, 5.7, 39.47], [-9.8, 7.28, 37.29], [-10.32, 5.71, 34.98], [-9.78, 7.33, 32.68], [-10.18, 5.76, 30.47], [-7.57, 6.49, 39.47], [-7.04, 8.07, 37.29], [-7.56, 6.5, 34.98], [-7.03, 8.1, 32.66], [-7.51, 6.66, 30.37], [-17.55, 6.49, 39.47], [-17.02, 8.07, 37.29], [-17.54, 6.5, 34.98], [-17.02, 8.06, 32.68], [-17.55, 6.41, 30.35], [-14.79, 7.28, 39.47], [-14.26, 8.86, 37.29], [-14.78, 7.28, 34.98], [-14.28, 8.86, 32.72], [-14.81, 7.3, 30.49], [-12.03, 8.07, 39.47], [-11.5, 9.65, 37.29], [-12.03, 8.07, 34.98], [-11.52, 9.66, 32.71], [-12.06, 8.07, 30.33], [-16.49, 9.65, 39.47], [-15.96, 11.23, 37.29], [-16.49, 9.65, 34.98], [-16.0, 11.22, 32.66], [-16.51, 9.65, 30.29]], "relaxed_positions_A": [[-8.83, 5.41, 6.61], [-6.58, 2.44, 6.77], [-8.46, 3.4, 7.46], [-10.63, 6.58, 7.61], [-7.8, 8.61, 8.76], [-7.94, 6.15, 8.71], [-10.09, 9.39, 8.85], [-5.58, 5.5, 8.98], [-6.84, 9.48, 10.77], [-11.1, 6.16, 10.8], [-8.92, 5.55, 10.82], [-4.54, 8.56, 10.88], [-5.6, 5.4, 12.72], [-7.85, 8.7, 12.79], [-10.02, 9.32, 12.79], [-7.87, 6.31, 12.82], [-6.61, 2.36, 14.63], [-11.14, 6.3, 14.66], [-8.87, 3.14, 14.78], [-8.89, 5.52, 14.81], [-10.14, 9.47, 16.63], [-7.75, 6.16, 16.65], [-5.58, 5.54, 16.65], [-7.87, 8.56, 16.72], [-8.92, 5.4, 18.56], [-6.63, 2.39, 18.63], [-6.69, 9.32, 18.63], [-11.2, 6.31, 18.66], [-7.83, 8.67, 20.47], [-7.82, 6.3, 20.51], [-10.09, 9.46, 20.62], [-5.56, 5.52, 20.66], [-6.82, 9.47, 22.47], [-11.07, 6.16, 22.49], [-8.9, 5.54, 22.5], [-4.54, 8.56, 22.57], [-5.59, 5.4, 24.41], [-7.87, 8.65, 24.43], [-10.01, 9.34, 24.47], [-7.82, 6.28, 24.47], [-6.67, 2.39, 26.29], [-11.02, 6.26, 26.3], [-6.89, 9.39, 26.45], [-8.82, 5.42, 26.43], [-11.71, 9.9, 28.39], [-8.32, 5.08, 28.63], [-5.42, 5.69, 28.54], [-7.81, 8.5, 28.48], [-2.18, 5.41, 6.61], [0.07, 2.44, 6.77], [-1.81, 3.4, 7.46], [-3.98, 6.58, 7.61], [-3.25, 2.3, 8.76], [-1.29, 6.15, 8.71], [-5.55, 3.07, 8.85], [1.07, 5.5, 8.98], [-2.29, 3.16, 10.77], [-4.44, 6.16, 10.8], [-2.27, 5.55, 10.82], [0.01, 2.24, 10.88], [1.05, 5.4, 12.72], [-3.3, 2.39, 12.79], [-5.47, 3.01, 12.79], [-1.22, 6.31, 12.82], [0.04, 2.36, 14.63], [-4.49, 6.3, 14.66], [-2.22, 3.14, 14.78], [-2.23, 5.52, 14.81], [-5.6, 3.16, 16.63], [-1.09, 6.16, 16.65], [1.08, 5.54, 16.65], [-3.33, 2.25, 16.72], [-2.27, 5.4, 18.56], [0.02, 2.39, 18.63], [-2.15, 3.01, 18.63], [-4.54, 6.31, 18.66], [-3.29, 2.36, 20.47], [-1.16, 6.3, 20.51], [-5.54, 3.14, 20.62], [1.09, 5.52, 20.66], [-2.27, 3.16, 22.47], [-4.42, 6.16, 22.49], [-2.25, 5.54, 22.5], [0.0, 2.25, 22.57], [1.06, 5.39, 24.44], [-3.28, 2.43, 24.47], [-5.47, 3.0, 24.47], [-1.14, 6.39, 24.41], [0.02, 2.35, 26.36], [-4.44, 6.3, 26.31], [-2.16, 3.35, 26.33], [-2.16, 5.7, 26.44], [-5.47, 2.25, 28.3], [-2.34, 6.36, 28.64], [1.04, 5.31, 28.46], [-2.95, 2.98, 28.54], [-13.38, 11.73, 6.61], [-11.13, 8.76, 6.77], [-13.01, 9.71, 7.46], [-17.29, 6.58, 7.61], [-14.45, 8.61, 8.76], [-14.59, 6.15, 8.71], [-16.75, 9.39, 8.85], [-12.23, 5.5, 8.98], [-13.49, 9.48, 10.77], [-15.64, 12.47, 10.8], [-15.57, 5.55, 10.82], [-11.19, 8.56, 10.88], [-12.25, 5.4, 12.72], [-14.5, 8.7, 12.79], [-16.67, 9.32, 12.79], [-14.52, 6.31, 12.82], [-11.16, 8.67, 14.63], [-17.8, 6.3, 14.66], [-13.42, 9.46, 14.78], [-15.54, 5.52, 14.81], [-16.8, 9.47, 16.63], [-14.4, 6.16, 16.65], [-12.23, 5.54, 16.65], [-14.52, 8.56, 16.72], [-13.47, 11.72, 18.56], [-11.18, 8.7, 18.63], [-13.35, 9.32, 18.63], [-15.74, 12.63, 18.66], [-14.49, 8.67, 20.47], [-14.47, 6.3, 20.51], [-16.74, 9.46, 20.62], [-12.21, 5.52, 20.66], [-13.47, 9.47, 22.47], [-15.62, 12.48, 22.49], [-15.56, 5.54, 22.5], [-11.2, 8.56, 22.57], [-12.24, 5.42, 24.43], [-14.5, 8.67, 24.45], [-16.67, 9.29, 24.51], [-14.48, 6.31, 24.47], [-11.04, 8.67, 26.36], [-15.69, 12.55, 26.49], [-13.31, 9.44, 26.33], [-13.42, 11.81, 26.43], [-16.69, 7.86, 28.35], [-15.3, 5.7, 28.7], [-11.84, 6.05, 28.54], [-14.3, 8.85, 28.52], [-0.37, 5.7, 39.49], [-1.95, 0.96, 37.31], [-0.37, 5.7, 35.0], [-1.92, 0.93, 32.73], [-0.48, 5.61, 30.47], [-4.83, 7.28, 39.49], [-6.41, 2.54, 37.31], [-4.83, 7.28, 35.0], [-6.41, 2.54, 32.75], [-4.75, 7.36, 30.42], [-4.18, 1.75, 39.49], [-3.66, 3.33, 37.31], [-4.18, 1.76, 35.0], [-3.63, 3.32, 32.74], [-4.15, 1.72, 30.51], [-1.43, 2.54, 39.49], [-0.9, 4.12, 37.31], [-1.42, 2.55, 35.0], [-0.88, 4.09, 32.76], [-1.28, 2.48, 30.45], [-9.3, 8.86, 39.49], [-10.88, 4.12, 37.31], [-9.29, 8.86, 35.0], [-10.89, 4.15, 32.71], [-9.44, 8.92, 30.42], [-8.65, 3.33, 39.49], [-8.12, 4.91, 37.31], [-8.64, 3.34, 35.0], [-8.11, 4.94, 32.74], [-8.64, 3.36, 30.43], [-5.89, 4.12, 39.49], [-5.36, 5.7, 37.31], [-5.88, 4.13, 35.0], [-5.37, 5.71, 32.72], [-5.98, 4.06, 30.45], [-3.13, 4.91, 39.49], [-2.6, 6.49, 37.31], [-3.13, 4.91, 35.0], [-2.61, 6.46, 32.76], [-3.22, 4.8, 30.43], [-13.76, 10.44, 39.49], [-15.34, 5.7, 37.31], [-13.76, 10.44, 35.0], [-15.34, 5.7, 32.79], [-13.76, 10.4, 30.52], [-13.11, 4.91, 39.49], [-12.58, 6.49, 37.31], [-13.11, 4.91, 35.0], [-12.55, 6.5, 32.73], [-13.16, 4.97, 30.48], [-10.35, 5.7, 39.49], [-9.82, 7.28, 37.31], [-10.35, 5.7, 35.0], [-9.82, 7.32, 32.75], [-10.2, 5.8, 30.49], [-7.59, 6.49, 39.49], [-7.06, 8.07, 37.31], [-7.59, 6.49, 35.0], [-7.08, 8.11, 32.71], [-7.5, 6.66, 30.4], [-17.57, 6.49, 39.49], [-17.04, 8.07, 37.31], [-17.57, 6.49, 35.0], [-17.04, 8.07, 32.73], [-17.54, 6.43, 30.43], [-14.81, 7.28, 39.49], [-14.29, 8.86, 37.31], [-14.81, 7.28, 35.0], [-14.29, 8.87, 32.77], [-14.83, 7.32, 30.52], [-12.06, 8.07, 39.49], [-11.53, 9.65, 37.31], [-12.05, 8.07, 35.0], [-11.52, 9.65, 32.74], [-12.06, 8.06, 30.37], [-16.52, 9.65, 39.49], [-15.99, 11.23, 37.31], [-16.52, 9.65, 35.0], [-16.02, 11.22, 32.72], [-16.52, 9.66, 30.35]], "largest_force_eV_per_A": 0.029}, "notes_on_the_results": {"warnings": ["The joined cell has rearranged, moving an atom of Cu in Cu₂SiSe₃ by 1.6 Å, and another search could end elsewhere.", "The crystals have begun to react or mix, and the values include that. These atoms have lost at least half of their shortest bonds to their own crystal, and are bonded to the other: 3 Si of Cu₂SiSe₃ (from Se to Nb) and 4 Se of Cu₂SiSe₃ (from Cu to Nb)."]}, "run_times": ["structure search with the learned potential PET-MAD and D3 (224 atoms): 521 s on 16 vCPUs (Intel Xeon).", "r²SCAN+rVV10 potentials and edges of a bulk crystal in our DFT code (12 atoms): 14 s on 16 vCPUs (AMD EPYC).", "HSE06 band edges of a bulk crystal in our DFT code (12 atoms): 31 s on 16 vCPUs (AMD EPYC).", "r²SCAN+rVV10 relaxation of a slab in our DFT code (224 atoms): 975 s on 60 vCPUs (AMD EPYC).", "r²SCAN+rVV10 single point of a slab in our DFT code (224 atoms): 591 s on 60 vCPUs (Intel Xeon).", "r²SCAN+rVV10 relaxation of a slab in our DFT code, 2 runs (80 to 144 atoms): 81 to 721 s each on 16 vCPUs (Intel Xeon).", "r²SCAN+rVV10 single point of a slab in our DFT code, 2 runs (80 to 144 atoms): 88 to 425 s each on 16 vCPUs (AMD EPYC, Intel Xeon)."]}